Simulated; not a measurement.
{"material": "amorphous Si₅₈Sc₁₉Y₁₇Ti₆ oxide", "family": "silicate, aluminate and oxynitride glasses", "design": {"Al": 0, "Mg": 0, "Sr": 0, "La": 0, "Y": 17, "Sc": 19, "Ta": 0, "Ti": 6, "nitrogen": 0}, "nominal_atomic_percent": {"Si": 20.57, "Sc": 6.74, "Y": 6.03, "Ti": 2.13, "O": 64.54}, "method": "One small cell of this glass, which a learned potential quenched from the melt. r²SCAN in the DFT code relaxed the atoms without spin, in a cell whose volume the potential had set, and HSE06 was run on the result. A gap lies between a cell's highest filled and lowest empty levels at Γ, so tail and defect states count. The formation energy is from the elements' crystals and O₂ and N₂ molecules, with no correction. The quench is many orders of magnitude faster than any real melt's, and the glass has no hydrogen or pores, so a deposited film may be denser or lighter. This composition may crystallise or unmix when it is really melted.", "check_against_measurements": "None of these values has been checked against measurements.", "atoms_in_the_cell": {"O": 51, "Sc": 5, "Si": 16, "Ti": 2, "Y": 5}, "shows_crystalline_order": false, "formation_energy_ev_per_atom": -3.194, "r2scan_gap_ev": 3.716, "hse06_gap_ev": 5.091, "relaxation": {"converged": true, "steps": 18, "energy_change_ev": -0.283, "largest_force_left_ev_per_angstrom": 0.063}, "structure_from_the_learned_potential": {"cubic_cell_side_angstrom": 10.295, "positions_angstrom": {"O": [[4.247, 10.098, 1.795], [6.721, 2.896, 7.898], [2.239, 8.441, 1.557], [6.678, 4.01, 4.884], [0.076, 7.11, 5.439], [1.365, 1.776, 6.374], [9.205, 4.732, 0.935], [0.729, 3.432, 9.79], [8.262, 5.361, 6.204], [6.785, 8.833, 3.874], [9.126, 4.597, 3.686], [4.704, 7.042, 3.861], [4.128, 9.898, 4.34], [7.441, 0.539, 8.698], [1.774, 5.654, 7.625], [7.753, 3.098, 2.221], [10.174, 7.196, 2.084], [2.875, 3.147, 0.956], [6.319, 1.224, 5.257], [9.69, 1.91, 4.619], [2.427, 6.052, 2.573], [9.126, 2.124, 7.188], [8.594, 2.574, 9.762], [1.624, 9.413, 5.983], [9.778, 9.099, 10.098], [3.134, 0.495, 7.715], [5.502, 3.465, 0.774], [8.956, 4.983, 8.719], [9.011, 0.092, 2.16], [1.739, 0.639, 3.163], [5.406, 2.454, 3.24], [5.243, 9.185, 8.302], [2.071, 8.419, 9.052], [1.571, 0.995, 0.356], [6.073, 7.563, 6.176], [3.812, 4.222, 8.993], [3.036, 5.369, 5.08], [4.714, 6.512, 8.091], [10.133, 9.3, 4.131], [0.208, 2.752, 2.016], [4.53, 2.907, 5.952], [0.491, 10.237, 8.044], [7.108, 7.097, 8.574], [4.437, 1.668, 9.541], [0.385, 4.001, 6.108], [10.017, 7.525, 8.212], [2.264, 7.923, 4.189], [1.38, 6.251, 0.197], [6.566, 0.972, 1.478], [7.306, 6.451, 4.024], [7.676, 8.278, 1.125]], "Sc": [[8.673, 8.357, 2.862], [5.712, 0.192, 3.365], [10.18, 5.874, 6.964], [2.82, 6.299, 9.036], [7.993, 10.097, 0.355]], "Si": [[4.135, 3.136, 10.159], [6.308, 2.522, 1.819], [10.193, 2.485, 6.047], [6.115, 7.506, 4.545], [3.14, 6.487, 3.975], [1.382, 2.522, 0.721], [5.719, 2.682, 4.88], [0.888, 8.384, 5.009], [1.712, 0.309, 7.042], [9.495, 3.928, 9.799], [7.913, 5.067, 4.671], [5.764, 7.749, 7.845], [1.448, 6.998, 1.624], [0.488, 8.812, 8.851], [9.195, 3.783, 2.291], [8.006, 1.99, 8.334]], "Ti": [[2.97, 9.592, 2.996], [10.246, 0.763, 3.29]], "Y": [[2.658, 3.965, 6.63], [3.259, 10.077, 10.041], [5.293, 0.988, 7.497], [6.669, 5.06, 7.685], [8.907, 6.979, 10.122]]}}, "structure_relaxed_by_dft": {"cubic_cell_side_angstrom": 10.295, "positions_angstrom": {"O": [[4.191, 10.215, 1.831], [6.714, 2.852, 7.958], [2.218, 8.555, 1.468], [6.748, 3.925, 4.821], [0.187, 6.986, 5.458], [1.296, 1.689, 6.242], [9.188, 4.725, 0.996], [0.801, 3.489, 9.899], [8.137, 5.367, 6.298], [6.764, 8.825, 3.785], [9.116, 4.685, 3.729], [4.694, 7.034, 3.824], [4.086, 9.814, 4.337], [7.475, 0.526, 8.779], [1.751, 5.416, 7.611], [7.887, 2.971, 2.328], [10.194, 7.242, 2.062], [2.975, 3.264, 0.99], [6.194, 1.183, 5.369], [9.528, 1.83, 4.614], [2.517, 6.138, 2.345], [9.1, 2.067, 7.211], [8.666, 2.579, 9.782], [1.692, 9.296, 6.023], [9.806, 9.065, 10.035], [3.121, 0.578, 7.681], [5.663, 3.421, 0.876], [9.096, 5.013, 8.785], [9.093, 0.002, 2.173], [1.719, 0.699, 3.278], [5.455, 2.376, 3.29], [5.243, 9.194, 8.326], [2.095, 8.442, 8.955], [1.597, 1.089, 0.477], [6.041, 7.738, 6.119], [4.25, 4.412, 9.179], [2.953, 5.333, 4.834], [4.515, 6.625, 7.851], [10.139, 9.226, 4.201], [0.32, 2.875, 2.119], [4.579, 3.079, 5.99], [0.512, 10.257, 8.022], [6.915, 6.973, 8.548], [4.414, 1.734, 9.586], [0.273, 3.934, 6.011], [10.037, 7.518, 8.136], [2.23, 7.9, 4.068], [1.254, 6.389, 0.081], [6.623, 0.901, 1.529], [7.264, 6.444, 4.061], [7.718, 8.266, 1.086]], "Sc": [[8.666, 8.32, 2.842], [5.643, 0.174, 3.406], [10.076, 5.802, 6.994], [2.74, 6.325, 8.926], [8.075, 10.088, 0.389]], "Si": [[4.284, 3.198, 10.267], [6.421, 2.447, 1.912], [10.104, 2.406, 6.014], [6.088, 7.535, 4.514], [3.134, 6.506, 3.805], [1.477, 2.625, 0.83], [5.738, 2.67, 4.927], [0.932, 8.293, 5.024], [1.725, 0.283, 6.996], [9.556, 3.94, 9.865], [7.879, 5.082, 4.747], [5.69, 7.768, 7.765], [1.447, 7.103, 1.518], [0.501, 8.806, 8.771], [9.251, 3.817, 2.374], [8.012, 1.987, 8.397]], "Ti": [[2.936, 9.648, 2.972], [10.243, 0.664, 3.389]], "Y": [[2.519, 3.919, 6.282], [3.196, 10.133, 10.055], [5.31, 0.974, 7.567], [6.196, 4.977, 7.862], [8.999, 6.965, 10.104]]}}, "run_times": ["a learned potential's quench at 7 K/ps in LAMMPS, 4 melts to a run, 4 runs (398 to 400 atoms): 2,798 to 2,811 s each on 4 vCPUs (Intel Xeon).", "a learned potential's quench of 6 small cells in LAMMPS (79 atoms): 153 s on 4 vCPUs (Intel Xeon).", "r²SCAN relaxation, 6 runs (79 atoms): 37 to 131 s each on 16 vCPUs (Intel Xeon).", "r²SCAN single point, 6 runs (79 atoms): 7 to 12 s each on 16 vCPUs (Intel Xeon).", "HSE06 single point, 6 runs (79 atoms): 13 to 26 s each on 16 vCPUs (AMD EPYC, Intel Xeon)."]}